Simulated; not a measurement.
{"series": "Selective deposition: each precursor on a layer of BuCHCH₂ [1-hexene] on bare Ru(0001)", "what_changes": "the precursor", "about": "These values are gathered from the members' own records, and the series may have further members that aren't given here. A pair of members is compared in the methods that have both. The methods disagree on it if two put it in opposite orders, each by more than any stated margin, and it's otherwise too close to tell if one is within that margin. Signs are counted likewise. A percentage is null where the mean size is within the margin. Agreement between methods doesn't show that they're right.", "quantities": [{"quantity": "the whole precursor's adsorption energy on the full layer, in eV", "methods_and_checks": ["Plane-wave PAW DFT on slabs in the DFT code. Learned potentials proposed the structures, r²SCAN+rVV10 converged them, and any other method is a single point on those. Energies have no zero-point terms. Each member has the fastest of its searched reactions, by transition-state theory at 250 °C and 10 Pa, so the sort can change along the series. A product can fall back until its by-product leaves, or until a further step uses it up, which is assumed to take a second. An H atom that splits off an arriving molecule on a metal is assumed not to return. The layer is one packing in a small periodic cell, on an ideal slab, and a missing molecule repeats in every cell. A real layer has a range of gaps, and boundaries and dirt, and can spread aside to make room. A co-reactant can also change it, as by hydrolysing a silane's remaining ligands. So these numbers don't say whether a real film grows. No barrier in a layer has been checked against a measurement. Forty cases on layers were searched again, from another seed and with twice the effort. In r²SCAN+rVV10, 76 bound states moved by 0.06 eV on average (5% of the binding), and three were lower by 0.2 to 0.9 eV. 126 reactions' tops moved by 0.15 eV (13% of their mean distance from the gas's level): 12 were lower by 0.2 to 1.3 eV, and 14 higher by 0.2 to 1.0. So the fastest rate at 250 °C moved over a hundredfold on 17 of 75 faces. Both searches share their potentials and their rules for sites, and can miss the same path. These are calculated steps on ideal slabs, and no forecast of whether or where a film grows, even where the methods agree. A rule that we built on such steps called 22 of 50 published cases of selective deposition rightly (44%), where always saying “no selectivity” gets 25."], "members": [{"member": "Hf(NMe₂)₄ [tetrakis(dimethylamido)hafnium]", "r²SCAN+rVV10": -0.73, "rev-vdW-DF2": -0.58, "optB88-vdW": -0.96}, {"member": "HfCl₄ [hafnium tetrachloride]", "r²SCAN+rVV10": -0.51, "rev-vdW-DF2": -0.42, "optB88-vdW": -0.68}, {"member": "Ru(EtCp)₂ [bis(ethylcyclopentadienyl)ruthenium]", "r²SCAN+rVV10": -0.8, "rev-vdW-DF2": -0.7, "optB88-vdW": -1.05}, {"member": "Ru(tmm)(CO)₃ [tricarbonyl(trimethylenemethane)ruthenium]", "r²SCAN+rVV10": -0.55, "rev-vdW-DF2": -0.44, "optB88-vdW": -0.73}], "agreement": {"margin": 0.1, "all methods": {"on_each_member's_sign": {"agree": 4, "disagree": 0}, "on_each_pair's_order": {"agree": 4, "disagree": 0, "too_close_to_tell": 2}}, "rev-vdW-DF2 against r²SCAN+rVV10": {"on_each_member's_sign": {"agree": 4, "disagree": 0}, "on_each_pair's_order": {"agree": 4, "disagree": 0, "too_close_to_tell": 2}, "mean_difference": 0.113, "mean_absolute_difference_as_percent_of_the_mean_size": 17.4, "mean_absolute_difference_in_changes_between_members_as_percent_of_their_mean_size": 18.1}, "optB88-vdW against r²SCAN+rVV10": {"on_each_member's_sign": {"agree": 4, "disagree": 0}, "on_each_pair's_order": {"agree": 4, "disagree": 0, "too_close_to_tell": 2}, "mean_difference": -0.207, "mean_absolute_difference_as_percent_of_the_mean_size": 32.0, "mean_absolute_difference_in_changes_between_members_as_percent_of_their_mean_size": 27.6}}}, {"quantity": "the energy of the fastest reaction's top on the full layer, from the reactants, in eV", "methods_and_checks": ["Plane-wave PAW DFT on slabs in the DFT code. Learned potentials proposed the structures, r²SCAN+rVV10 converged them, and any other method is a single point on those. Energies have no zero-point terms. Each member has the fastest of its searched reactions, by transition-state theory at 250 °C and 10 Pa, so the sort can change along the series. A product can fall back until its by-product leaves, or until a further step uses it up, which is assumed to take a second. An H atom that splits off an arriving molecule on a metal is assumed not to return. The layer is one packing in a small periodic cell, on an ideal slab, and a missing molecule repeats in every cell. A real layer has a range of gaps, and boundaries and dirt, and can spread aside to make room. A co-reactant can also change it, as by hydrolysing a silane's remaining ligands. So these numbers don't say whether a real film grows. No barrier in a layer has been checked against a measurement. Forty cases on layers were searched again, from another seed and with twice the effort. In r²SCAN+rVV10, 76 bound states moved by 0.06 eV on average (5% of the binding), and three were lower by 0.2 to 0.9 eV. 126 reactions' tops moved by 0.15 eV (13% of their mean distance from the gas's level): 12 were lower by 0.2 to 1.3 eV, and 14 higher by 0.2 to 1.0. So the fastest rate at 250 °C moved over a hundredfold on 17 of 75 faces. Both searches share their potentials and their rules for sites, and can miss the same path. These are calculated steps on ideal slabs, and no forecast of whether or where a film grows, even where the methods agree. A rule that we built on such steps called 22 of 50 published cases of selective deposition rightly (44%), where always saying “no selectivity” gets 25."], "members": [{"member": "Hf(NMe₂)₄ [tetrakis(dimethylamido)hafnium]", "note": "Hf(NMe₂)₄ → C₈H₂₃HfN₄* + H*, by C–H scission. Somewhere on its path inhibitors have moved across the face, with no barrier calculated for that.", "r²SCAN+rVV10": 1.69, "rev-vdW-DF2": 2.21, "optB88-vdW": 1.82}, {"member": "HfCl₄ [hafnium tetrachloride]", "note": "HfCl₄ → HfCl₃* + Cl*. Its top is a constrained structure, and no saddle. Somewhere on its path inhibitors have moved across the face, with no barrier calculated for that.", "r²SCAN+rVV10": 0.53, "rev-vdW-DF2": 0.88, "optB88-vdW": 0.64}, {"member": "Ru(EtCp)₂ [bis(ethylcyclopentadienyl)ruthenium]", "note": "Ru(EtCp)₂ → C₁₄H₁₇Ru* + H*, by C–H scission.", "r²SCAN+rVV10": 1.27, "rev-vdW-DF2": 1.66, "optB88-vdW": 1.36}, {"member": "Ru(tmm)(CO)₃ [tricarbonyl(trimethylenemethane)ruthenium]", "note": "Ru(tmm)(CO)₃ → Ru(tmm)(CO)₂* + CO*. Its top is a constrained structure, and no saddle. Somewhere on its path inhibitors have moved across the face, with no barrier calculated for that.", "r²SCAN+rVV10": 0.06, "rev-vdW-DF2": 0.41, "optB88-vdW": 0.25}], "agreement": {"margin": 0.1, "all methods": {"on_each_member's_sign": {"agree": 3, "disagree": 0, "too_close_to_tell": 1}, "on_each_pair's_order": {"agree": 6, "disagree": 0}}, "rev-vdW-DF2 against r²SCAN+rVV10": {"on_each_member's_sign": {"agree": 3, "disagree": 0, "too_close_to_tell": 1}, "on_each_pair's_order": {"agree": 6, "disagree": 0}, "mean_difference": 0.402, "mean_absolute_difference_as_percent_of_the_mean_size": 45.4, "mean_absolute_difference_in_changes_between_members_as_percent_of_their_mean_size": 9.8}, "optB88-vdW against r²SCAN+rVV10": {"on_each_member's_sign": {"agree": 3, "disagree": 0, "too_close_to_tell": 1}, "on_each_pair's_order": {"agree": 6, "disagree": 0}, "mean_difference": 0.13, "mean_absolute_difference_as_percent_of_the_mean_size": 14.6, "mean_absolute_difference_in_changes_between_members_as_percent_of_their_mean_size": 5.7}}}, {"quantity": "the whole precursor's adsorption energy on the layer with one molecule missing, in eV", "methods_and_checks": ["Plane-wave PAW DFT on slabs in the DFT code. Learned potentials proposed the structures, r²SCAN+rVV10 converged them, and any other method is a single point on those. Energies have no zero-point terms. Each member has the fastest of its searched reactions, by transition-state theory at 250 °C and 10 Pa, so the sort can change along the series. A product can fall back until its by-product leaves, or until a further step uses it up, which is assumed to take a second. An H atom that splits off an arriving molecule on a metal is assumed not to return. The layer is one packing in a small periodic cell, on an ideal slab, and a missing molecule repeats in every cell. A real layer has a range of gaps, and boundaries and dirt, and can spread aside to make room. A co-reactant can also change it, as by hydrolysing a silane's remaining ligands. So these numbers don't say whether a real film grows. No barrier in a layer has been checked against a measurement. Forty cases on layers were searched again, from another seed and with twice the effort. In r²SCAN+rVV10, 76 bound states moved by 0.06 eV on average (5% of the binding), and three were lower by 0.2 to 0.9 eV. 126 reactions' tops moved by 0.15 eV (13% of their mean distance from the gas's level): 12 were lower by 0.2 to 1.3 eV, and 14 higher by 0.2 to 1.0. So the fastest rate at 250 °C moved over a hundredfold on 17 of 75 faces. Both searches share their potentials and their rules for sites, and can miss the same path. These are calculated steps on ideal slabs, and no forecast of whether or where a film grows, even where the methods agree. A rule that we built on such steps called 22 of 50 published cases of selective deposition rightly (44%), where always saying “no selectivity” gets 25."], "members": [{"member": "Hf(NMe₂)₄ [tetrakis(dimethylamido)hafnium]", "r²SCAN+rVV10": -1.06, "rev-vdW-DF2": -0.86, "optB88-vdW": -1.36}, {"member": "HfCl₄ [hafnium tetrachloride]", "note": "It binds more strongly beyond a barrier to its entry.", "r²SCAN+rVV10": -0.74, "rev-vdW-DF2": -0.6, "optB88-vdW": -0.91}, {"member": "Ru(EtCp)₂ [bis(ethylcyclopentadienyl)ruthenium]", "r²SCAN+rVV10": -1.0, "rev-vdW-DF2": -0.88, "optB88-vdW": -1.28}, {"member": "Ru(tmm)(CO)₃ [tricarbonyl(trimethylenemethane)ruthenium]", "note": "It binds more strongly beyond a barrier to its entry.", "r²SCAN+rVV10": -0.88, "rev-vdW-DF2": -0.63, "optB88-vdW": -1.01}], "agreement": {"margin": 0.1, "all methods": {"on_each_member's_sign": {"agree": 4, "disagree": 0}, "on_each_pair's_order": {"agree": 4, "disagree": 0, "too_close_to_tell": 2}}, "rev-vdW-DF2 against r²SCAN+rVV10": {"on_each_member's_sign": {"agree": 4, "disagree": 0}, "on_each_pair's_order": {"agree": 4, "disagree": 0, "too_close_to_tell": 2}, "mean_difference": 0.178, "mean_absolute_difference_as_percent_of_the_mean_size": 19.3, "mean_absolute_difference_in_changes_between_members_as_percent_of_their_mean_size": 41.7}, "optB88-vdW against r²SCAN+rVV10": {"on_each_member's_sign": {"agree": 4, "disagree": 0}, "on_each_pair's_order": {"agree": 4, "disagree": 0, "too_close_to_tell": 2}, "mean_difference": -0.22, "mean_absolute_difference_as_percent_of_the_mean_size": 23.9, "mean_absolute_difference_in_changes_between_members_as_percent_of_their_mean_size": 57.4}}}, {"quantity": "the energy of the fastest reaction's top on the layer with one molecule missing, from the reactants, in eV", "methods_and_checks": ["Plane-wave PAW DFT on slabs in the DFT code. Learned potentials proposed the structures, r²SCAN+rVV10 converged them, and any other method is a single point on those. Energies have no zero-point terms. Each member has the fastest of its searched reactions, by transition-state theory at 250 °C and 10 Pa, so the sort can change along the series. A product can fall back until its by-product leaves, or until a further step uses it up, which is assumed to take a second. An H atom that splits off an arriving molecule on a metal is assumed not to return. The layer is one packing in a small periodic cell, on an ideal slab, and a missing molecule repeats in every cell. A real layer has a range of gaps, and boundaries and dirt, and can spread aside to make room. A co-reactant can also change it, as by hydrolysing a silane's remaining ligands. So these numbers don't say whether a real film grows. No barrier in a layer has been checked against a measurement. Forty cases on layers were searched again, from another seed and with twice the effort. In r²SCAN+rVV10, 76 bound states moved by 0.06 eV on average (5% of the binding), and three were lower by 0.2 to 0.9 eV. 126 reactions' tops moved by 0.15 eV (13% of their mean distance from the gas's level): 12 were lower by 0.2 to 1.3 eV, and 14 higher by 0.2 to 1.0. So the fastest rate at 250 °C moved over a hundredfold on 17 of 75 faces. Both searches share their potentials and their rules for sites, and can miss the same path. These are calculated steps on ideal slabs, and no forecast of whether or where a film grows, even where the methods agree. A rule that we built on such steps called 22 of 50 published cases of selective deposition rightly (44%), where always saying “no selectivity” gets 25."], "members": [{"member": "Hf(NMe₂)₄ [tetrakis(dimethylamido)hafnium]", "note": "Hf(NMe₂)₄ → C₈H₂₃HfN₄* + H*, by C–H scission.", "r²SCAN+rVV10": 0.12, "rev-vdW-DF2": 0.48, "optB88-vdW": 0.1}, {"member": "HfCl₄ [hafnium tetrachloride]", "note": "HfCl₄ → HfCl₃* + Cl*. Its top is a constrained structure, and no saddle. Somewhere on its path inhibitors have moved across the face, with no barrier calculated for that.", "r²SCAN+rVV10": -0.27, "rev-vdW-DF2": 0.02, "optB88-vdW": -0.18}, {"member": "Ru(EtCp)₂ [bis(ethylcyclopentadienyl)ruthenium]", "note": "Ru(EtCp)₂ → C₁₄H₁₇Ru* + H*, by C–H scission.", "r²SCAN+rVV10": -0.21, "rev-vdW-DF2": 0.01, "optB88-vdW": -0.33}, {"member": "Ru(tmm)(CO)₃ [tricarbonyl(trimethylenemethane)ruthenium]", "note": "Ru(tmm)(CO)₃ → C₇H₅O₃Ru* + H*, by C–H scission.", "r²SCAN+rVV10": -0.23, "rev-vdW-DF2": 0.07, "optB88-vdW": -0.1}], "agreement": {"margin": 0.1, "all methods": {"on_each_member's_sign": {"agree": 0, "disagree": 0, "too_close_to_tell": 4}, "on_each_pair's_order": {"agree": 3, "disagree": 0, "too_close_to_tell": 3}}, "rev-vdW-DF2 against r²SCAN+rVV10": {"on_each_member's_sign": {"agree": 1, "disagree": 0, "too_close_to_tell": 3}, "on_each_pair's_order": {"agree": 3, "disagree": 0, "too_close_to_tell": 3}, "mean_difference": 0.293, "mean_absolute_difference_as_percent_of_the_mean_size": 141.0, "mean_absolute_difference_in_changes_between_members_as_percent_of_their_mean_size": 36.1}, "optB88-vdW against r²SCAN+rVV10": {"on_each_member's_sign": {"agree": 2, "disagree": 0, "too_close_to_tell": 2}, "on_each_pair's_order": {"agree": 3, "disagree": 0, "too_close_to_tell": 3}, "mean_difference": 0.02, "mean_absolute_difference_as_percent_of_the_mean_size": 43.4, "mean_absolute_difference_in_changes_between_members_as_percent_of_their_mean_size": 72.3}}}]}